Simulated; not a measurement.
{"formula": "Zr2ZnAl", "space_group": "P4/mmm", "property": "plasma frequency and Fermi velocity", "method": {"name": "r²SCAN", "program": "The DFT code and BoltzTraP2 26.3.1", "known_error": "In our tests on 28 metals, its plasma frequencies missed the measured ones by 13% in the median and were mostly too high, most of all in the magnets Fe and FeSn, at 1.7 and 2.6 times the measured."}, "notes": ["BoltzTraP2 interpolated the bands from 1584 irreducible k-points. The sums over the Fermi surface are at 300 K, without spin–orbit coupling. The plasma frequency is Drude's, unscreened. All electrons are taken to have one mean free path λ, which isn't calculated. Correlations that make electrons heavier are left out."], "structure": {"cell": {"a": 4.331, "c": 4.012}, "sites": [["Zr", "2e", 0, 0.5, 0.5], ["Zn", "1a", 0, 0, 0], ["Al", "1c", 0.5, 0.5, 0]], "relaxed_in": "r²SCAN", "starting_structure": "a guess, made by putting other elements into a known structure and scaling its cell"}, "values": {"plasma_frequency_eV": 3.85, "rms_fermi_velocity_1e5_m_per_s": 3.48, "resistivity_times_mean_free_path_1e-16_ohm_m2": 12.8, "lowest_plasma_frequency_eV": 2.8, "highest_plasma_frequency_eV": 4.28, "resistivity_times_mean_free_path_along_best_axis_1e-16_ohm_m2": 10.7, "resistivity_times_mean_free_path_along_worst_axis_1e-16_ohm_m2": 21.6}, "ground_state": {"method": "r²SCAN", "program": "dft", "energy_above_hull_meV_per_atom": 72, "magnetic_order": "none"}, "notes_on_the_results": {"notes": ["The plasma frequency is 4.28 eV in the ab plane and 2.80 along c, with a root mean square of 3.85. On their own k-mesh, these sums have 0.88 states per eV and atom at the Fermi level.", "The resistivity times λ is 10.7 × 10⁻¹⁶ Ω m² in the ab plane and 21.6 along c, with a harmonic mean of 12.8."]}, "run_times": {"this_property": ["r²SCAN single point with band energies, 6 runs (4 atoms, 588 k-points): from 8 s (bands at 105 k-points) to 27 s (bands at 320 k-points) on 4 vCPUs (Intel Xeon), summing to 1.8 min.", "r²SCAN single point with band energies (4 atoms, 588 k-points, bands at 1,584 k-points): 6 s on 16 vCPUs (Intel Xeon).", "BoltzTraP2, band interpolation and Boltzmann transport, 4 runs (4 atoms, 5 bands): from 5 s (105 irreducible k-points) to 19 s (1,584 irreducible k-points) on 4 vCPUs (Intel Xeon), summing to 36 s.", "Together these used 11 vCPU-minutes."]}}